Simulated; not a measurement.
{"formula": "LaCuGa2Al4", "space_group": "P4/mmm", "property": "plasma frequency and Fermi velocity", "method": {"name": "r²SCAN", "program": "The DFT code and BoltzTraP2 26.3.1", "known_error": "In our tests on 28 metals, its plasma frequencies missed the measured ones by 13% in the median and were mostly too high, most of all in the magnets Fe and FeSn, at 1.7 and 2.6 times the measured."}, "notes": ["BoltzTraP2 interpolated the bands from 864 irreducible k-points. The sums over the Fermi surface are at 300 K, without spin–orbit coupling. The plasma frequency is Drude's, unscreened. All electrons are taken to have one mean free path λ, which isn't calculated. Correlations that make electrons heavier are left out."], "values": {"plasma_frequency_eV": 3.72, "rms_fermi_velocity_1e5_m_per_s": 6.49, "resistivity_times_mean_free_path_1e-16_ohm_m2": 25.2, "lowest_plasma_frequency_eV": 3.23, "highest_plasma_frequency_eV": 3.95, "resistivity_times_mean_free_path_along_best_axis_1e-16_ohm_m2": 23.4, "resistivity_times_mean_free_path_along_worst_axis_1e-16_ohm_m2": 29.6}, "structure": {"cell": {"a": 4.295, "c": 8.021}, "sites": [["La", "1a", 0, 0, 0], ["Cu", "1b", 0, 0, 0.5], ["Ga", "2h", 0.5, 0.5, 0.1523], ["Al", "4i", 0, 0.5, 0.3333]], "relaxed_in": "r²SCAN", "starting_structure": "a guess, made by putting other elements into another crystal's structure, and relaxing or resizing it with learned potentials"}, "ground_state": {"method": "r²SCAN", "program": "dft", "energy_above_hull_meV_per_atom": 0, "magnetic_order": "none"}, "notes_on_the_results": {"notes": ["The plasma frequency is 3.95 eV in the ab plane and 3.23 along c, with a root mean square of 3.72. On their own k-mesh, these sums have 0.23 states per eV and atom at the Fermi level.", "The resistivity times λ is 23.4 × 10⁻¹⁶ Ω m² in the ab plane and 29.6 along c, with a harmonic mean of 25.2."]}, "run_times": {"this_property": ["r²SCAN single point with band energies, 2 runs (8 atoms, 294 k-points): 12 s (bands at 60 k-points) and 17 s (bands at 140 k-points) on 4 vCPUs (AMD EPYC).", "r²SCAN single point with band energies, 5 runs (8 atoms, 294 k-points): from 8 s (bands at 324 k-points) to 16 s (bands at 864 k-points) on 16 vCPUs (AMD EPYC), summing to 61 s.", "BoltzTraP2, band interpolation and Boltzmann transport, 4 runs (8 atoms, 6 bands): from 6 s (60 irreducible k-points) to 11 s (864 irreducible k-points) on 4 vCPUs (Intel Xeon), summing to 34 s.", "Together these used 20 vCPU-minutes."]}}